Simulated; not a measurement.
{"series": "The 180° wall on (21-30), an IDB* with a kink every 2½ cells, whose step moves those kinks, in AlN alloyed with B, in arrangement 3", "what_changes": "the share of its Al that is replaced", "about": "These values are gathered from the members' own records, and the series may have further members that aren't given here. A pair of members is compared in the methods that have both. The methods disagree on it if two put it in opposite orders, each by more than any stated margin, and it's otherwise too close to tell if one is within that margin. Signs are counted likewise. A percentage is null where the mean size is within the margin. Agreement between methods doesn't show that they're right.", "quantities": [{"quantity": "the wall's energy, in mJ/m²", "methods_and_checks": ["Plane-wave PAW DFT at 0 K in the DFT code. The structures are r²SCAN+rVV10's, and the other methods are single points on those, scaled to their own lattices. No directly measured wall energy was found to check these against."], "members": [{"member": "4.6%", "r²SCAN+rVV10": 296.0, "r²SCAN": 281.0, "PBEsol": 293.0, "LDA": 310.0, "HSE06": 287.0}, {"member": "8.3%", "r²SCAN+rVV10": 283.0, "r²SCAN": 267.0, "PBEsol": 282.0, "LDA": 299.0, "HSE06": 272.0}, {"member": "13.0%", "r²SCAN+rVV10": 297.0, "r²SCAN": 282.0, "PBEsol": 293.0, "LDA": 310.0, "HSE06": 285.0}, {"member": "16.7%", "r²SCAN+rVV10": 291.0, "r²SCAN": 269.0, "PBEsol": 301.0, "LDA": 327.0, "HSE06": 281.0}, {"member": "20.4%", "r²SCAN+rVV10": 295.0, "r²SCAN": 273.0, "PBEsol": 303.0, "LDA": 330.0, "HSE06": 283.0}], "agreement": {"margin": 10.0, "all methods": {"on_each_member's_sign": {"agree": 5, "disagree": 0}, "on_each_pair's_order": {"agree": 2, "disagree": 2, "too_close_to_tell": 6}}, "r²SCAN against r²SCAN+rVV10": {"on_each_member's_sign": {"agree": 5, "disagree": 0}, "on_each_pair's_order": {"agree": 2, "disagree": 0, "too_close_to_tell": 8}, "mean_difference": -18.0, "mean_absolute_difference_as_percent_of_the_mean_size": 6.2, "mean_absolute_difference_in_changes_between_members_as_percent_of_their_mean_size": null}, "PBEsol against r²SCAN+rVV10": {"on_each_member's_sign": {"agree": 5, "disagree": 0}, "on_each_pair's_order": {"agree": 3, "disagree": 0, "too_close_to_tell": 7}, "mean_difference": 2.0, "mean_absolute_difference_as_percent_of_the_mean_size": 1.8, "mean_absolute_difference_in_changes_between_members_as_percent_of_their_mean_size": null}, "LDA against r²SCAN+rVV10": {"on_each_member's_sign": {"agree": 5, "disagree": 0}, "on_each_pair's_order": {"agree": 3, "disagree": 0, "too_close_to_tell": 7}, "mean_difference": 22.8, "mean_absolute_difference_as_percent_of_the_mean_size": 7.8, "mean_absolute_difference_in_changes_between_members_as_percent_of_their_mean_size": null}, "HSE06 against r²SCAN+rVV10": {"on_each_member's_sign": {"agree": 5, "disagree": 0}, "on_each_pair's_order": {"agree": 3, "disagree": 0, "too_close_to_tell": 7}, "mean_difference": -10.8, "mean_absolute_difference_as_percent_of_the_mean_size": 3.7, "mean_absolute_difference_in_changes_between_members_as_percent_of_their_mean_size": null}}}]}